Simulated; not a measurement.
{"property": "nucleation of a metal on a surface: a small cluster, flat against heaped", "metal": "Al", "atoms": 5, "substrate": "bare InP(110)", "series": ["Al clusters on bare InP(110), by the number of atoms", "Clusters of 5 atoms on bare InP(110), by the metal", "Clusters of 5 Al atoms, by the substrate"], "slab": "The slab was cut from the bulk crystal, with 5 atomic layers and a bare, relaxed back. The lowest 2 are held. Its cell has 60 atoms.", "method": "Plane-wave PAW DFT, with a dipole correction, a 2×2 k-mesh shifted off Γ and 0.03 eV of Gaussian smearing, from which the energies are extrapolated to none. r²SCAN+rVV10 (cutoff 450 eV) chose the structures. PBEsol (420 eV) and rev-vdW-DF2 (420 eV) relaxed those again wherever they give a value, with no wider search. All are on r²SCAN+rVV10's lattice. In the DFT code each final energy had a search for lower electronic states with collinear spins, which doesn't try every magnetic order. There is no spin–orbit, zero-point or thermal term, and no vibrations were calculated. The free atom is in each method's lowest state, which needn't be the real atom's.", "search": "The learned potentials PET-MAD-S v1.6.0 and PET-OMat-S v1.0.0 (with D3) and a third one relaxed 490 random, grown and altered starts, and any that split or came within 4.3 Å of its periodic image was dropped. r²SCAN+rVV10 at 450 eV on a 1×1 k-mesh shifted off Γ began to relax 23 of their low structures, and went on with 9, of which 3 had the full settings. A potential also chose some of the relaxations' steps, but every structure here ends on DFT's own forces (at most 0.06 eV/Å, or 0.08 in the other relaxed methods).", "definitions": "A cluster is heaped if an atom sits on top of others, or stands over 1.2 Å above one and clearly further from the slab, so an upright one counts. Any other is called flat, and can be tilted, puckered or even three-dimensional. Either may be a saddle. One under which a bond of the slab has parted counts apart, as reacted. Reactions, alloying and defects weren't searched for. But for their difference, the energies are of the lower of flat and heaped, and a positive binding is a gain.", "known_errors": "This method missed our own marks against measurements. In r²SCAN+rVV10, dimers' binding on metals had a median error of 47% (0.09 eV; always guessing the measured median gives 34%), too strong in 6 of 14, with the right sign in 10 of 11 changes over 0.1 eV. Lone atoms' binding, nearly all on metals, had a median error of 26% (0.53 eV; always guessing the measured median gives 15%), too strong in 21 of 26, with the right sign in 48 of 62 changes over 0.1 eV. Whether the flat cluster of six is the lower gave the observed wetting in 50 of 59 pairs, and wrongly said 'wets' in 9 and 'does not wet' in 0, while guessing that metals alone are wetted gets 50. No nitride, silica or passivated face was among these. A search of twice the effort from another seed, on 25 random pairs of this sort, ended over 0.1 eV lower for 8 of 129 structures and as much higher for 1 (by at most 1.2 eV, or 11% of that one's binding against free atoms). It found 6 forms that the first hadn't, and missed 3. With a denser mesh (and a metal one layer thicker) or a wider sheet, the binding per atom of 12 clusters of four against free atoms moved by at most 0.09 eV (2%). Heaped less flat moved by at most 0.11 eV (10% of its mean size), but for one case whose new search missed the lowest heap, by 2.0 eV.", "doubts": ["Some of these results are doubtful; see the notes after them."], "note": "Its flat form's atoms differ in height by 1.3 Å, so that form isn't a level layer.", "energies_eV": {"heaped less flat, for the whole cluster (positive if flat is lower)": {"r²SCAN+rVV10": 0.42, "PBEsol": 0.21, "rev-vdW-DF2": 0.2}, "binding per atom, against lone adatoms": {"r²SCAN+rVV10": 0.51, "PBEsol": 0.44, "rev-vdW-DF2": 0.41}, "binding of the last atom, against a lone adatom": {"r²SCAN+rVV10": 0.65, "PBEsol": 0.49, "rev-vdW-DF2": 0.51}, "energy per atom over the bulk metal": {"r²SCAN+rVV10": 0.65, "PBEsol": 0.68, "rev-vdW-DF2": 0.49}, "binding per atom, against free atoms": {"r²SCAN+rVV10": 3.09, "PBEsol": 3.13, "rev-vdW-DF2": 2.86}, "binding against two clusters, of 3 and 2 atoms": {"r²SCAN+rVV10": 1.44, "PBEsol": 1.04, "rev-vdW-DF2": 0.93}}, "agreement_on_the_sign": {"heaped less flat, for the whole cluster (positive if flat is lower)": "all 3 methods agree", "binding per atom, against lone adatoms": "all 3 methods agree"}, "reacted_over_the_lowest_intact_in_r²SCAN+rVV10_eV": -0.14, "structures_in_r²SCAN+rVV10": {"surface_cell_ang": [[12.49, 0.0], [0.0, 11.77]], "flat": {"shape": "three-dimensional", "raised_atoms": 0, "distances_between_neighbours_ang": [2.55, 2.6, 2.61, 2.65], "each_atom's_nearest_in_the_slab_ang": ["P 2.41", "P 2.40", "P 2.40", "P 2.45", "In 2.87"], "heights_over_the_clean_slab's_highest_atom_but_H_ang": [0.94, 1.88, 1.01, 1.09, 2.25], "largest_move_of_a_slab_atom_but_H_ang": 0.91, "atoms'_Hirshfeld_moments_muB": [0.2, 0.0, 0.0, 0.0, 0.1], "moment_of_the_cell_muB": 1.0, "highest_filled_and_lowest_empty_level_on_the_mesh_from_the_vacuum_eV": [-4.64, -4.24], "binding_within_the_cluster_lifted_off_and_frozen_eV": 6.97, "binding_of_that_frozen_cluster_to_the_slab_eV": 8.5, "distance_to_its_periodic_image_ang": 6.7, "atoms_from_its_middle_ang": ["Al -2.09 -2.01 -0.50", "Al -0.70 1.48 0.45", "Al 0.69 3.43 -0.43", "Al 2.15 -1.83 -0.34", "Al -0.05 -1.06 0.82"], "nearest_slab_atoms_ang": ["P 2.04 1.86 -1.64", "P -1.98 1.58 -1.58", "P -1.92 -4.17 -1.55", "P 2.16 -3.97 -1.54", "In 0.26 6.00 -1.47", "In 0.15 0.01 -1.83", "In 4.09 0.01 -1.39", "In -4.08 0.00 -1.59"]}, "heaped": {"shape": "three-dimensional", "raised_atoms": 1, "distances_between_neighbours_ang": [2.54, 2.63, 2.68, 2.81, 2.86, 3.17], "each_atom's_nearest_in_the_slab_ang": ["P 2.41, In 2.77", "P 2.43", "P 2.37, P 2.42, P 2.72", "P 2.39, P 2.40, P 2.73", "In 3.04"], "heights_over_the_clean_slab's_highest_atom_but_H_ang": [1.09, 1.18, 0.01, 0.13, 2.24], "largest_move_of_a_slab_atom_but_H_ang": 1.43, "bader_charge_e": 4.2, "atoms'_Hirshfeld_moments_muB": [0.0, 0.0, 0.1, 0.0, 0.3], "moment_of_the_cell_muB": 1.0, "highest_filled_and_lowest_empty_level_on_the_mesh_from_the_vacuum_eV": [-4.76, -4.11], "binding_within_the_cluster_lifted_off_and_frozen_eV": 7.95, "binding_of_that_frozen_cluster_to_the_slab_eV": 7.09, "distance_to_its_periodic_image_ang": 6.3, "atoms_from_its_middle_ang": ["Al 3.12 -0.06 0.16", "Al -1.39 1.20 0.25", "Al 0.62 -0.96 -0.92", "Al -3.18 -0.69 -0.80", "Al 0.82 0.51 1.31"], "nearest_slab_atoms_ang": ["P 2.68 -2.13 -0.98", "P -1.40 -2.26 -1.11", "P -5.12 -2.10 -0.88", "P -1.33 3.30 -0.95", "P 0.78 0.31 -3.32", "P -3.46 0.35 -3.31", "In 4.74 1.83 -1.03", "In -3.59 2.15 -1.44", "In 0.95 2.01 -1.34", "In -3.46 -3.76 -1.72", "In -1.34 -1.10 -3.48", "In 2.93 -1.15 -3.35"]}, "reacted": {"shape": "three-dimensional", "distances_between_neighbours_ang": [2.44, 2.59, 2.62, 3.04, 3.31], "each_atom's_nearest_in_the_slab_ang": ["P 2.36", "In 2.95", "P 2.54, P 2.56, In 2.61, In 2.80", "P 2.38, P 2.40, P 2.41", "P 2.45"], "heights_over_the_clean_slab's_highest_atom_but_H_ang": [1.18, 2.42, 1.64, -0.37, 1.06], "slab_bonds_parted": {"In–P": 3}, "largest_move_of_a_slab_atom_but_H_ang": 3.04, "atoms'_Hirshfeld_moments_muB": [0.2, 0.1, 0.1, 0.1, 0.0], "moment_of_the_cell_muB": 1.0, "highest_filled_and_lowest_empty_level_on_the_mesh_from_the_vacuum_eV": [-3.83, -3.46], "distance_to_its_periodic_image_ang": 5.1, "atoms_from_its_middle_ang": ["Al 1.13 -0.84 -0.01", "Al 0.12 1.01 1.24", "Al 0.38 3.49 0.45", "Al 0.18 -3.60 -1.56", "Al -1.81 -0.06 -0.12"], "nearest_slab_atoms_ang": ["P 2.22 -2.38 -1.43", "P 0.28 -5.14 -3.40", "P -1.75 -2.17 -1.37", "P -1.51 3.54 -1.26", "P 2.23 3.44 -1.31", "In 0.15 6.07 0.18", "In 0.32 1.63 -1.64", "In -3.65 1.82 -1.16"]}}, "lone_adatom": {"binding_against_the_free_atom_eV": {"r²SCAN+rVV10": 2.58, "PBEsol": 2.69, "rev-vdW-DF2": 2.45}, "in_r²SCAN+rVV10": {"each_atom's_nearest_in_the_slab_ang": ["P 2.44, P 2.52, In 2.73"], "heights_over_the_clean_slab's_highest_atom_but_H_ang": [0.36], "largest_move_of_a_slab_atom_but_H_ang": 0.63, "bader_charge_e": 1.26, "atoms'_Hirshfeld_moments_muB": [0.0], "moment_of_the_cell_muB": 1.0, "highest_filled_and_lowest_empty_level_on_the_mesh_from_the_vacuum_eV": [-4.67, -3.94]}}, "free_atom's_unpaired_electrons": {"r²SCAN+rVV10": 1.0, "PBEsol": 1.0, "rev-vdW-DF2": 1.0, "HSE06+D3(BJ)": 1.0}, "bulk_metal_cohesive_energy_eV": {"r²SCAN+rVV10": 3.74, "PBEsol": 3.81, "rev-vdW-DF2": 3.35}, "clean_slab_in_r²SCAN+rVV10": {"band_edges_from_the_vacuum_on_a_2x2_mesh_through_Gamma_eV": [-5.41, -4.07]}, "other_runs": "Those of the lone adatom, the clean slab and the other references are in this pair's record of two atoms, and each smaller cluster's in its own.", "notes_on_the_results": {"doubts": ["Under the lone adatom, a slab atom over 4.5 Å away moved by 0.6 Å, so its energy may include a change of the surface itself.", "Under the flat cluster of 4, a slab atom over 4.5 Å away moved by 0.4 Å, so its energy may include a change of the surface itself.", "Under the flat cluster, a slab atom over 4.5 Å away moved by 0.4 Å, so its energy may include a change of the surface itself.", "Under the heaped cluster, a slab atom over 4.5 Å away moved by 1.2 Å, so its energy may include a change of the surface itself.", "The lone adatom is only metastable. A separate search found one that stretches or opens a bond of the surface, and is more strongly bound by 0.93 eV in r²SCAN+rVV10 (26% of its binding).", "With 4 and 5 Al a reacted structure lies lower in r²SCAN+rVV10, so the intact ones that the energies use are only metastable.", "The program questioned the state or energy of the heaped cluster of 4 in HSE06+D3(BJ) (dispersion_reference_change)."]}, "run_times": ["relaxations with a learned potential, and not DFT, 5 runs (65 atoms): 1 to 20 s each on one shared H100.", "search for a cluster's structures on the learned potential PET-MAD-S v1.6.0 (65 atoms): 483 s on 8 vCPUs (AMD EPYC).", "search for a cluster's structures on the learned potential PET-OMat-S v1.0.0 (65 atoms): 315 s on 8 vCPUs (AMD EPYC).", "r²SCAN+rVV10 points of a first look at a cluster, in the DFT code, 8 runs (65 atoms): 93 to 201 s each on 8 vCPUs (AMD EPYC, AMD EPYC 9755).", "r²SCAN+rVV10 points of a first look at a cluster (first steps chosen on PET-MAD-S v1.6.0, corrected to them), in the DFT code, 7 runs (65 atoms): 80 to 217 s each on 8 vCPUs (AMD EPYC, AMD EPYC 9755).", "r²SCAN+rVV10 points of a first look at a cluster (first steps chosen on PET-OMat-S v1.0.0, corrected to them), in the DFT code, 8 runs (65 atoms): 78 to 529 s each on 8 vCPUs (AMD EPYC, AMD EPYC 9755, Intel Xeon).", "r²SCAN+rVV10 points that relax a cluster, in the DFT code, 4 runs (65 atoms): 45 to 102 s each on 8 vCPUs (AMD EPYC, AMD EPYC 9755).", "r²SCAN+rVV10 points that relax a cluster (first steps chosen on PET-OMat-S v1.0.0, corrected to them), in the DFT code, 4 runs (65 atoms): 77 to 597 s each on 8 vCPUs (AMD EPYC 9755, Intel Xeon).", "r²SCAN+rVV10 points that relax a cluster (first steps chosen on PET-MAD-S v1.6.0, corrected to them), in the DFT code (65 atoms): 268 s on 8 vCPUs (Intel Xeon).", "r²SCAN+rVV10 points that relax a cluster, with the search for lower states, in the DFT code, 2 runs (65 atoms): 236 to 241 s each on 16 vCPUs (AMD EPYC, Intel Xeon 6975P-C).", "r²SCAN+rVV10 points that relax a cluster, with the search for lower states (first steps chosen on PET-MAD-S v1.6.0, corrected to them), in the DFT code (65 atoms): 398 s on 16 vCPUs (Intel Xeon).", "PBEsol points that relax a cluster, with the search for lower states, in the DFT code (65 atoms): 97 s on 16 vCPUs (AMD EPYC).", "rev-vdW-DF2 points that relax a cluster, with the search for lower states, in the DFT code (65 atoms): 384 s on 16 vCPUs (Intel Xeon Platinum 8375C).", "r²SCAN+rVV10 single points of a cluster lifted off its slab, with the search for lower states, in the DFT code, 2 runs (5 atoms): 120 to 210 s each on 8 vCPUs (AMD EPYC).", "PBEsol points that relax a cluster, with the search for lower states (first steps chosen on PET-MAD-S v1.6.0, corrected to them), in the DFT code (65 atoms): 188 s on 16 vCPUs (Intel Xeon 6975P-C).", "rev-vdW-DF2 points that relax a cluster, with the search for lower states (first steps chosen on PET-MAD-S v1.6.0, corrected to them), in the DFT code (65 atoms): 260 s on 16 vCPUs (AMD EPYC 9755)."]}